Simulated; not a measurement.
{"material": "Fd-3m LaRu₂(110) on Fdd2 Au₂O₃(010)", "family": "metals on semiconductors and insulators", "design": {"substrate": "Au2O3", "film": "LaRu2", "fit": 1}, "method": "One abrupt interface between two stoichiometric slabs in vacuum, at 0 K, with the film strained to the substrate. Indices are on the axes of each space group's standard setting. Each crystal was relaxed beforehand in r²SCAN+rVV10 in VASP. The learned potential PET-MAD ranked its faces and endings, and with D3 chose the arrangement, and but for magnetic metals and some other magnets set the film's thinning and inner displacements and each slab's far face, which DFT holds as they are. r²SCAN+rVV10 in our DFT code (PAW, 480 eV, dipole correction) relaxed up to 6 Å on each side of the interface, and the same atoms of each slab alone, for up to three pairs of endings. The values are those of the pair with the highest work of separation less the cost of its two cuts, which is the potential's less what the bare slabs gain in DFT. Band edges are those of the unstrained bulk crystals in HSE06, plus any spin–orbit shift from r²SCAN in VASP, lined up by the atoms' potentials in each slab's middle, and followed to the interface along any field there.", "check_against_measurements": {"summary": "The barriers were compared with published measurements on 249 pairs, whatever face was measured and with a pair's two barriers related by its measured gap, and were 0.45 eV off for electrons and 0.53 for holes (root mean square), with the largest misses on wide gaps. Their differences between two substrates under one metal beat predicting none, though for electrons only narrowly without the gaps of over 5 eV, but those between two metals on one substrate didn't: they were 0.44 eV off against 0.38, though 70% of those measured at 0.2 eV or more had the right sign. The works were compared with those of 62 pairs, mostly from liquid drops on ceramics or glass and then raised by 28% (the median by which the solid metals' calculated surface energies exceed their liquids' measured surface tensions), and were 0.76 J/m² too high on average, most of all on nitrides, SiC and diamond, and their differences were worse than predicting none (1.04 against 0.54 J/m²). The dipole is unchecked. Where two metals' barriers were calculated to differ by 0.65 eV or more, the measured difference was typically a third of that, so a ranking of metals is the calculation's, and may not hold in real contacts. The 25 electron barriers that were calculated at 0.6 eV or less, with 1.5 eV or more for holes, were 0.5 eV too low on average. About a fifth of the library was added after this comparison: most of its magnets, ordered alloys and semimetals, every crystal of over 24 atoms, and those with Pr, Nd or a noble gas. Eleven electron barriers with those metals, seven of them Cr's, were then 0.77 eV off, or 0.43 without Cr on BN, which was 2.2 eV too low. Three more were stopped unfinished.", "properties": {"electron barrier": {"bar": "missed, with an error in a change of substrate of 0.63 eV, against a bar of 0.40 and 1.31 for predicting no change", "least_change_taken_as_resolved": "0.65 eV"}, "hole barrier": {"bar": "missed, with an error in a change of substrate of 0.80 eV, against a bar of 0.40 and 1.71 for predicting no change", "least_change_taken_as_resolved": "0.8 eV"}}, "failed": {"a barrier's change between two metals on one substrate": "an error of 0.44 eV, against a bar of 0.40 and 0.38 for predicting no change", "work of separation": "an error in a change of 1.04 J/m², against a bar of 0.45 and 0.54 for predicting no change"}}, "known_limit": "Against measurements of liquid metals on crystals with a gap, this method's works of separation did worse than predicting no change. They are those of ideal, clean faces, and can be many times the measured ones, above all on diamond, SiC and nitrides. Our DFT code often warns that a k-mesh, which is shifted off Γ, lacks the crystal's symmetry. For 107 bulk crystals with that warning, the HSE06 gaps were within 0.1 eV of VASP's. Its effect on the slabs is untested.", "warnings": ["Nothing tests how far the two crystals would react in time, or whether this interface could be grown. Other faces, endings or oxygen contents can give very different values."], "caution": "Some of these results are doubtful; see the notes after them.", "substrate": {"formula": "Au2O3", "space_group": "Fdd2", "lattice_lengths_A": [10.542, 12.862, 3.847], "face": "(010)", "cells_in_the_ending": 1, "outer_planes_before_relaxing": "O, Au at 0.5 Å, O at 1.1 Å, Au at 1.6 Å", "on_the_relaxed_bare_face": "each element's outermost atom lies at a depth of 0.0 Å for O and 0.5 Å for Au", "hse06_gap_eV": 2.5, "r2scan_rvv10_gap_without_spin_orbit_coupling_eV": 1.28, "spin_orbit_coupling_included": true, "bare_ionisation_energy_eV": 7.57, "bare_electron_affinity_eV": 5.07}, "film": {"formula": "LaRu2", "space_group": "Fd-3m", "lattice_lengths_A": [7.657, 7.657, 7.657], "face": "(110)", "cells_in_the_ending": 1, "outer_planes_before_relaxing": "La₂Ru₂, Ru₂ at 1.4 Å, La₂Ru₂ at 2.7 Å", "on_the_relaxed_bare_face": "each element's outermost atom lies at a depth of 0.0 Å for La and 0.6 Å for Ru", "note": "The lattice lengths are the unstrained crystal's, and the bare levels the strained film's.", "bare_work_function_eV": 2.75}, "fit": "2 cells of LaRu₂(110) on 4 of Au₂O₃(010), with [001] along [001], in 81.1 Å² and 200 atoms; the film is strained by +0.5% and −2.6% in the plane and +2.2% along its normal", "values": {"electron_barrier_eV": 0.97, "hole_barrier_eV": 1.53, "work_of_separation_J_per_m2": 4.83, "shortest_distance_across_A": 1.97, "interface_dipole_eV": -3.29}, "standard_errors": {}, "definitions": {"electron_barrier_eV": "The substrate's conduction edge less the Fermi level.", "hole_barrier_eV": "The Fermi level less the substrate's valence edge.", "work_of_separation_J_per_m2": "The energy to part the interface into two relaxed slabs, with the film still strained.", "shortest_distance_across_A": "The shortest distance between an atom of the substrate and one of the film.", "interface_dipole_eV": "How far joining raises the film's levels against the substrate's, from where a common vacuum level puts them."}, "search": ["the learned potential PET-MAD, with D3's dispersion, relaxed 96 placings of 3 pairs of endings, and has a work of separation of 4.77 J/m² for this one", "Au₂O₃ ends, before relaxing and in one cell of its face, in O, Au at 0.5 Å, O at 1.1 Å, Au at 1.6 Å", "LaRu₂ ends, before relaxing and in one cell of its face, in La₂Ru₂, Ru₂ at 1.4 Å, La₂Ru₂ at 2.7 Å"], "other_endings": ["in the same DFT with LaRu₂ ending in Ru, La₂Ru₂ at 1.4 Å, Ru₂ at 2.7 Å (the cut goes through a plane of Ru₂, and leaves it partly filled, with Ru), which ranks 0.54 J/m² behind: electron barrier 0.86 eV, hole barrier 1.64 eV, dipole −2.58 eV and work of separation 4.27 J/m², with a bare work function of 3.35 eV for LaRu₂ and Ru–O nearest across (its joined cell's furthest atom, of Ru, moved 1.44 Å; less sure, for a field in a slab, states deep in a bare slab's gap and a rearranged joined cell)"], "bonding": "shortest distance across 1.97 Å (Ru–O, the film's atom first); contacts within 1.17 times their covalent radii and 0.7 Å of both atoms' shortest: Ru–O 7.4 per nm² at 1.97–2.29 Å, La–O 13.6 per nm² at 2.25–2.64 Å, La–Au 2.5 per nm² at 2.96–2.98 Å", "structure": {"cell_A": [[-7.694, 0.0, 0.0], [0.0, -10.542, 0.0], [0.0, 0.0, 50.4]], "symbols": "O Au O Au O O Au O Au O O Au O Au O O Au O Au O O Au O Au O O Au O Au O O Au O Au O O Au O Au O O Au O Au O O Au O Au O O Au O Au O O Au O Au O O Au O Au O O Au O Au O O Au O Au O O Au O Au O O Au O Au O O Au O Au O O Au O Au O O Au O Au O O Au O Au O O Au O Au O O Au O Au O O Au O Au O O Au O Au O O Au O Au O O Au O Au O O Au O Au O Ru Ru La La Ru Ru Ru Ru La La Ru Ru Ru Ru La La Ru Ru Ru Ru La La Ru Ru Ru Ru La La Ru Ru Ru Ru La La Ru Ru Ru Ru La La Ru Ru Ru Ru La La Ru Ru Ru Ru La La Ru Ru Ru Ru La La Ru Ru", "substrate_atoms": 140, "positions_from_the_learned_potential_A": [[-6.6, -2.61, 7.49], [-5.21, -3.88, 8.0], [-3.85, -5.28, 8.27], [-6.93, -1.42, 9.01], [-4.44, -2.82, 9.63], [-7.24, -0.18, 10.64], [-3.89, -4.04, 11.13], [-6.49, -2.64, 11.71], [-3.87, -1.23, 12.29], [-3.36, -5.08, 12.76], [-4.33, -2.44, 13.86], [-2.91, -3.87, 14.33], [-5.51, -5.27, 14.92], [-4.83, -1.4, 15.51], [-6.25, -2.83, 15.98], [-5.29, -0.19, 17.08], [-5.79, -4.04, 17.55], [-4.55, -2.64, 18.14], [-5.79, -1.23, 18.72], [-5.29, -5.08, 19.19], [-6.25, -2.44, 20.29], [-4.83, -3.87, 20.76], [-3.59, -5.27, 21.35], [-6.75, -1.4, 21.94], [-4.33, -2.83, 22.41], [-7.21, -0.19, 23.51], [-3.89, -4.03, 23.98], [-6.5, -2.65, 24.56], [-3.95, -1.19, 25.13], [-3.37, -5.02, 25.67], [-4.65, -2.37, 26.58], [-3.21, -3.64, 27.19], [-6.01, -5.24, 28.46], [-6.12, -1.31, 27.61], [-7.68, -3.39, 29.76], [-2.75, -2.61, 7.49], [-1.36, -3.88, 8.0], [-0.0, -5.28, 8.27], [-3.08, -1.42, 9.01], [-0.6, -2.82, 9.63], [-3.39, -0.18, 10.64], [-0.05, -4.04, 11.13], [-2.64, -2.64, 11.71], [-0.03, -1.23, 12.29], [-7.21, -5.08, 12.76], [-0.48, -2.44, 13.86], [-6.75, -3.87, 14.33], [-1.66, -5.27, 14.92], [-0.98, -1.4, 15.51], [-2.4, -2.83, 15.98], [-1.44, -0.19, 17.08], [-1.94, -4.04, 17.55], [-0.7, -2.64, 18.14], [-1.94, -1.23, 18.72], [-1.44, -5.08, 19.19], [-2.4, -2.44, 20.29], [-0.98, -3.87, 20.76], [-7.43, -5.27, 21.35], [-2.91, -1.4, 21.94], [-0.48, -2.83, 22.41], [-3.36, -0.19, 23.51], [-0.02, -4.06, 23.98], [-2.7, -2.59, 24.58], [-0.11, -1.29, 25.12], [-7.21, -5.13, 25.62], [-0.68, -2.46, 26.65], [-7.09, -3.87, 27.38], [-1.78, -4.81, 28.02], [-1.45, -1.13, 28.76], [-3.08, -2.47, 28.88], [-4.68, -7.88, 7.49], [-3.28, -9.15, 8.0], [-1.93, -0.0, 8.27], [-5.01, -6.69, 9.01], [-2.52, -8.09, 9.63], [-5.31, -5.45, 10.64], [-1.97, -9.31, 11.13], [-4.56, -7.91, 11.71], [-1.95, -6.51, 12.29], [-1.44, -10.35, 12.76], [-2.4, -7.71, 13.86], [-0.98, -9.14, 14.33], [-3.59, 0.0, 14.92], [-2.91, -6.67, 15.51], [-4.33, -8.1, 15.98], [-3.36, -5.46, 17.08], [-3.87, -9.31, 17.55], [-2.62, -7.91, 18.14], [-3.87, -6.51, 18.72], [-3.36, -10.35, 19.19], [-4.33, -7.71, 20.29], [-2.91, -9.14, 20.76], [-1.66, 0.0, 21.35], [-4.83, -6.67, 21.94], [-2.4, -8.1, 22.41], [-5.29, -5.46, 23.51], [-1.95, -9.32, 23.99], [-4.52, -7.89, 24.55], [-1.93, -6.51, 25.16], [-1.49, -10.43, 25.6], [-2.34, -7.75, 26.67], [-0.91, -9.04, 27.32], [-3.92, -10.31, 28.73], [-2.88, -6.42, 28.4], [-4.28, -7.8, 28.89], [-0.83, -7.88, 7.49], [-7.13, -9.15, 8.0], [-5.77, -0.0, 8.27], [-1.16, -6.69, 9.01], [-6.37, -8.09, 9.63], [-1.47, -5.45, 10.64], [-5.82, -9.31, 11.13], [-0.72, -7.91, 11.71], [-5.8, -6.51, 12.29], [-5.29, -10.35, 12.76], [-6.25, -7.71, 13.86], [-4.83, -9.14, 14.33], [-7.43, 0.0, 14.92], [-6.75, -6.67, 15.51], [-0.48, -8.1, 15.98], [-7.21, -5.46, 17.08], [-0.02, -9.31, 17.55], [-6.47, -7.91, 18.14], [-0.02, -6.51, 18.72], [-7.21, -10.35, 19.19], [-0.48, -7.71, 20.29], [-6.75, -9.14, 20.76], [-5.51, 0.0, 21.35], [-0.98, -6.67, 21.94], [-6.25, -8.1, 22.41], [-1.44, -5.46, 23.51], [-5.8, -9.28, 24.01], [-0.7, -7.92, 24.57], [-5.77, -6.51, 25.14], [-5.28, -10.26, 25.71], [-6.21, -7.71, 26.66], [-4.86, -9.04, 27.35], [-7.47, -10.5, 28.52], [-7.39, -6.89, 28.36], [-0.46, -8.55, 30.08], [-5.93, -8.88, 42.91], [-2.13, -6.27, 42.87], [-2.45, -8.9, 42.4], [-4.66, -6.26, 42.34], [-7.52, -7.43, 41.89], [-7.51, -10.35, 41.88], [-1.9, -6.26, 40.38], [-5.41, -8.91, 40.52], [-6.42, -6.27, 39.17], [-0.73, -8.92, 39.19], [-3.62, -10.16, 39.24], [-3.59, -7.63, 39.21], [-5.55, -8.89, 37.71], [-1.66, -6.31, 37.74], [-2.63, -8.92, 36.37], [-4.57, -6.28, 36.37], [-7.47, -7.58, 36.37], [-7.45, -10.22, 36.34], [-1.68, -6.32, 35.06], [-5.53, -9.0, 35.02], [-6.36, -6.41, 33.74], [-0.8, -9.0, 33.52], [-3.71, -10.16, 33.34], [-3.62, -7.65, 33.47], [-5.58, -9.06, 32.21], [-1.82, -6.31, 32.52], [-2.68, -9.02, 30.16], [-5.1, -6.15, 30.29], [-0.07, -6.99, 31.15], [-7.17, -10.06, 30.81], [-5.93, -3.61, 42.91], [-2.13, -0.99, 42.87], [-2.45, -3.62, 42.4], [-4.66, -0.99, 42.34], [-7.52, -2.16, 41.89], [-7.51, -5.07, 41.88], [-1.9, -0.99, 40.38], [-5.41, -3.64, 40.52], [-6.42, -1.0, 39.17], [-0.73, -3.64, 39.19], [-3.62, -4.89, 39.24], [-3.59, -2.36, 39.21], [-5.55, -3.62, 37.71], [-1.66, -1.04, 37.74], [-2.63, -3.65, 36.37], [-4.57, -1.01, 36.37], [-7.47, -2.31, 36.37], [-7.45, -4.95, 36.34], [-1.67, -1.0, 34.97], [-5.54, -3.69, 35.07], [-6.39, -1.05, 33.61], [-0.78, -3.65, 33.66], [-3.64, -4.92, 33.52], [-3.49, -2.27, 33.45], [-5.41, -3.62, 32.49], [-1.8, -1.04, 32.27], [-2.17, -4.1, 30.25], [-4.73, -1.32, 30.13], [-7.65, -1.89, 31.03], [-7.16, -4.56, 31.24]], "relaxed_positions_A": [[-6.6, -2.61, 7.49], [-5.21, -3.88, 8.0], [-3.85, -5.28, 8.27], [-6.93, -1.42, 9.01], [-4.44, -2.82, 9.63], [-7.24, -0.18, 10.64], [-3.89, -4.04, 11.13], [-6.49, -2.64, 11.71], [-3.87, -1.23, 12.29], [-3.36, -5.08, 12.76], [-4.33, -2.44, 13.86], [-2.91, -3.87, 14.33], [-5.51, -5.27, 14.92], [-4.83, -1.4, 15.51], [-6.25, -2.83, 15.98], [-5.29, -0.19, 17.08], [-5.79, -4.04, 17.55], [-4.55, -2.64, 18.14], [-5.79, -1.23, 18.72], [-5.29, -5.08, 19.19], [-6.25, -2.44, 20.29], [-4.83, -3.87, 20.76], [-3.59, -5.27, 21.35], [-6.75, -1.4, 21.94], [-4.33, -2.83, 22.41], [-7.21, -0.19, 23.51], [-3.9, -4.03, 23.97], [-6.5, -2.65, 24.53], [-3.96, -1.19, 25.12], [-3.4, -5.03, 25.65], [-4.68, -2.36, 26.57], [-3.27, -3.67, 27.17], [-6.24, -5.35, 28.8], [-6.11, -1.3, 27.66], [-7.83, -3.41, 29.28], [-2.75, -2.61, 7.49], [-1.36, -3.88, 8.0], [-0.0, -5.28, 8.27], [-3.08, -1.42, 9.01], [-0.6, -2.82, 9.63], [-3.39, -0.18, 10.64], [-0.05, -4.04, 11.13], [-2.64, -2.64, 11.71], [-0.03, -1.23, 12.29], [-7.21, -5.08, 12.76], [-0.48, -2.44, 13.86], [-6.75, -3.87, 14.33], [-1.66, -5.27, 14.92], [-0.98, -1.4, 15.51], [-2.4, -2.83, 15.98], [-1.44, -0.19, 17.08], [-1.94, -4.04, 17.55], [-0.7, -2.64, 18.14], [-1.94, -1.23, 18.72], [-1.44, -5.08, 19.19], [-2.4, -2.44, 20.29], [-0.98, -3.87, 20.76], [-7.43, -5.27, 21.35], [-2.91, -1.4, 21.94], [-0.48, -2.83, 22.41], [-3.36, -0.19, 23.51], [-0.01, -4.06, 23.96], [-2.73, -2.6, 24.58], [-0.11, -1.3, 25.1], [-7.16, -5.1, 25.62], [-0.7, -2.49, 26.61], [-7.21, -3.99, 27.35], [-1.98, -4.94, 28.01], [-1.44, -1.16, 28.65], [-3.04, -2.51, 28.8], [-4.68, -7.88, 7.49], [-3.28, -9.15, 8.0], [-1.93, -0.0, 8.27], [-5.01, -6.69, 9.01], [-2.52, -8.09, 9.63], [-5.31, -5.45, 10.64], [-1.97, -9.31, 11.13], [-4.56, -7.91, 11.71], [-1.95, -6.51, 12.29], [-1.44, -10.35, 12.76], [-2.4, -7.71, 13.86], [-0.98, -9.14, 14.33], [-3.59, 0.0, 14.92], [-2.91, -6.67, 15.51], [-4.33, -8.1, 15.98], [-3.36, -5.46, 17.08], [-3.87, -9.31, 17.55], [-2.62, -7.91, 18.14], [-3.87, -6.51, 18.72], [-3.36, -10.35, 19.19], [-4.33, -7.71, 20.29], [-2.91, -9.14, 20.76], [-1.66, 0.0, 21.35], [-4.83, -6.67, 21.94], [-2.4, -8.1, 22.41], [-5.29, -5.46, 23.51], [-1.95, -9.33, 23.99], [-4.54, -7.91, 24.55], [-1.94, -6.51, 25.15], [-1.46, -10.42, 25.61], [-2.38, -7.75, 26.65], [-0.89, -9.03, 27.22], [-3.78, -10.37, 28.48], [-3.21, -6.43, 28.36], [-4.44, -7.94, 28.87], [-0.83, -7.88, 7.49], [-7.13, -9.15, 8.0], [-5.77, -0.0, 8.27], [-1.16, -6.69, 9.01], [-6.37, -8.09, 9.63], [-1.47, -5.45, 10.64], [-5.82, -9.31, 11.13], [-0.72, -7.91, 11.71], [-5.8, -6.51, 12.29], [-5.29, -10.35, 12.76], [-6.25, -7.71, 13.86], [-4.83, -9.14, 14.33], [-7.43, 0.0, 14.92], [-6.75, -6.67, 15.51], [-0.48, -8.1, 15.98], [-7.21, -5.46, 17.08], [-0.02, -9.31, 17.55], [-6.47, -7.91, 18.14], [-0.02, -6.51, 18.72], [-7.21, -10.35, 19.19], [-0.48, -7.71, 20.29], [-6.75, -9.14, 20.76], [-5.51, 0.0, 21.35], [-0.98, -6.67, 21.94], [-6.25, -8.1, 22.41], [-1.44, -5.46, 23.51], [-5.81, -9.29, 23.99], [-0.72, -7.92, 24.57], [-5.76, -6.52, 25.15], [-5.3, -10.27, 25.68], [-6.19, -7.68, 26.7], [-4.88, -9.09, 27.29], [-7.48, -10.44, 28.52], [-7.53, -7.04, 28.46], [-0.52, -8.67, 31.07], [-5.94, -8.97, 42.92], [-2.14, -6.36, 42.87], [-2.46, -8.99, 42.4], [-4.67, -6.35, 42.35], [-7.53, -7.52, 41.89], [-7.52, -10.44, 41.88], [-1.91, -6.35, 40.39], [-5.42, -9.0, 40.52], [-6.43, -6.36, 39.18], [-0.74, -9.01, 39.19], [-3.63, -10.26, 39.25], [-3.6, -7.72, 39.21], [-5.56, -8.98, 37.71], [-1.67, -6.4, 37.74], [-2.64, -9.01, 36.37], [-4.58, -6.38, 36.37], [-7.48, -7.67, 36.37], [-7.46, -10.31, 36.35], [-1.68, -6.42, 35.04], [-5.62, -9.07, 34.92], [-6.54, -6.45, 33.71], [-0.89, -9.15, 33.39], [-3.61, -10.51, 33.26], [-3.88, -7.86, 33.58], [-5.45, -9.47, 32.19], [-2.2, -6.46, 32.65], [-2.41, -9.02, 29.77], [-5.11, -6.8, 30.69], [-0.41, -6.66, 31.15], [-7.18, -10.38, 30.78], [-5.94, -3.7, 42.92], [-2.14, -1.09, 42.87], [-2.46, -3.72, 42.4], [-4.67, -1.08, 42.35], [-7.53, -2.25, 41.89], [-7.52, -5.17, 41.88], [-1.91, -1.08, 40.39], [-5.42, -3.73, 40.52], [-6.43, -1.09, 39.18], [-0.74, -3.74, 39.19], [-3.63, -4.99, 39.25], [-3.6, -2.45, 39.21], [-5.56, -3.71, 37.71], [-1.67, -1.13, 37.74], [-2.64, -3.74, 36.37], [-4.58, -1.11, 36.37], [-7.48, -2.4, 36.37], [-7.46, -5.04, 36.35], [-1.71, -1.16, 34.94], [-5.52, -3.84, 35.03], [-6.36, -1.25, 33.65], [-0.71, -3.82, 33.56], [-3.84, -4.86, 33.44], [-3.4, -2.46, 33.37], [-5.57, -3.75, 32.17], [-1.63, -1.32, 32.09], [-2.27, -4.2, 30.25], [-4.48, -1.26, 30.16], [-7.46, -2.16, 30.81], [-6.99, -4.66, 30.54]], "largest_force_eV_per_A": 0.06}, "notes_on_the_results": {"warnings": ["The slab of Au₂O₃ carries a field, by which its levels are put 0.17 eV lower at the interface than in its middle. The values are less sure for that.", "Alone, the slab of Au₂O₃ has states deep in its gap, as a face that isn't fully reconstructed does. Its bare levels, the dipole and the work may therefore be far from a real surface's, and so may the line-up where the crystals hardly bond.", "The joined cell has rearranged, moving an atom of O in Au₂O₃ by 2.3 Å and an atom of Ru in LaRu₂ by 1.2 Å, and another search could end elsewhere.", "The crystals have begun to react or mix, and the values include that. These atoms have lost at least half of their shortest bonds to their own crystal, and are bonded to the other: 2 O of Au₂O₃ (from Au to Ru), 1 O of Au₂O₃ (from Au to La) and 1 Ru of LaRu₂ (from Ru to O)."]}, "run_times": ["structure search with the learned potential PET-MAD and D3 (200 atoms): 1,034 s on 16 vCPUs (AMD EPYC).", "r²SCAN+rVV10 potentials and edges of a bulk crystal in our DFT code (10 atoms): 10 s on 16 vCPUs (AMD EPYC).", "HSE06 band edges of a bulk crystal in our DFT code (10 atoms): 13 s on 16 vCPUs (AMD EPYC).", "r²SCAN+rVV10 relaxation of a slab in our DFT code, 7 runs (60 to 200 atoms): 220 to 3,766 s each on 16 vCPUs (AMD EPYC).", "r²SCAN+rVV10 single point of a slab in our DFT code, 2 runs (200 atoms): 456 to 583 s each on 60 vCPUs (Intel Xeon).", "r²SCAN+rVV10 single point of a slab in our DFT code, 3 runs (60 to 140 atoms): 122 to 255 s each on 16 vCPUs (AMD EPYC)."]}